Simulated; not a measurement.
{"formula": "Fr2TlGaF6", "space_group": "Fm-3m", "property": "electric field gradients and quadrupole couplings", "method": {"name": "r²SCAN", "program": "dft", "known_error": "In our tests on 74 crystals, 83 quadrupole couplings of various elements lay typically 10% from the measured ones, and within 25% four times in five, though small ones can be far off."}, "notes": ["The gradients are for atoms at rest. Vzz is the tensor's principal value of largest size.", "Spin–orbit coupling is left out, which can move the gradients at and beside Tl. In our tests it moved some heavy elements' by next to nothing, and Bi's in Bi₂Se₃ by over half.", "The remaining notes are on the crystal's structure and ground state.", "Nearly all the compounds of Fr from which the hull is built are copies of like elements' compounds, so a missing competing phase is likelier than usual.", "Without spin–orbit coupling, the gap in r²SCAN of a halide of Tl or Pb is typically about 10% too narrow.", "With spin–orbit coupling a gap in r²SCAN is usually too narrow, so it needn't be nearer the real one than the gap without."], "values": {"sites": {"Fr": {"Vzz_1e21_V_per_m2": 0.0}, "Tl": {"Vzz_1e21_V_per_m2": 0.0}, "Ga": {"Vzz_1e21_V_per_m2": 0.0}, "F": {"Vzz_1e21_V_per_m2": 8.99, "asymmetry": 0.0, "Vzz_axis": "along ⟨100⟩ (towards a neighbouring Ga)"}}}, "structure": {"cell": {"a": 9.243}, "sites": [["Fr", "8c", 0.25, 0.25, 0.25], ["Tl", "4a", 0, 0, 0], ["Ga", "4b", 0.5, 0.5, 0.5], ["F", "24e", 0.2937, 0, 0]], "relaxed_in": "r²SCAN", "starting_structure": "a guess, made by putting other elements into another crystal's structure, with its cell estimated from like compounds, by learned potentials and a fit to DFT's volumes"}, "ground_state": {"method": "r²SCAN", "program": "dft", "energy_above_hull_meV_per_atom": 0, "magnetic_order": "none"}, "notes_on_the_results": {"notes": ["Among the atoms of F, Vzz lies along 3 different directions.", "By Löwdin's projections, F's p orbital along the axis of Vzz holds 1.80 electrons, and the two across it 1.95 each on average. These counts move charge from anions to cations, so they compare only between sites with like neighbours, and to about 0.03 electron. In our tests an imbalance of under 0.2 electron followed the gradient poorly."]}, "run_times": {"this_property": ["r²SCAN single point with electric field gradients (10 atoms, 6×6×6 k-mesh): 11 s on 4 vCPUs (Intel Xeon).", "r²SCAN single point (10 atoms, 6×6×6 k-mesh): 14 s on 4 vCPUs (Intel Xeon).", "Together these used 1.7 vCPU-minutes."]}}